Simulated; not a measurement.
{"reaction": "PtCl2(CO)2 + SiH3N(CH3)2 → Pt(N(CH3)2)Cl(CO)2 + SiH3Cl", "what": "Exchange of ligands in the gas: Cl on Pt changes places with N(CH3)2 on the Si of SiH3N(CH3)2.", "about": "One reaction of two uncharged molecules in the gas. The first is a precursor for atomic layer or chemical vapour deposition, a fragment of one or the product of its earlier exchanges, and the other a co-reactant, etchant, by-product or radical that it may meet. Such reactions run where doses overlap, and are only analogues of those on a surface. The reaction was listed by rule, so the same pair may react faster in another way, and its molecules may never have been made. Each is taken as a monomer, though some, such as BH3 and many of Al's, dimerise. Formulas show which atoms are joined, and no multiple bonds.", "method": {"program": "PySCF 2.15.1, in Gaussian basis sets with density fitting. Elements beyond Kr have scalar-relativistic core potentials, and lighter ones no relativity.", "search": "The learned potential OrbMol-v2 searched each molecule's shapes, conformers and spins. It sought the path from random guesses with the bonds half made, and by drawing the free molecules together, and followed each saddle down on both sides. Isomers of one complex are taken to interconvert freely.", "structures": "The lowest few forms of each molecule and the lowest path's saddles were relaxed in ωB97X-D3(BJ), in def2-TZVP with def2-SVP on C and H. So were that path's intermediates, and the reactants' complex and the deepest one where the potential binds them by over 34 kJ/mol, in one whole spin. That functional also gave the harmonic vibrations (by finite differences), the dipoles, the Mayer bond orders and the Hirshfeld charges, whose free atoms are spherical, spin-restricted Hartree–Fock ones.", "energies": "Single points on those structures in def2-TZVPD, with no counterpoise correction. ωB97M-V is the main method, and each molecule has the spin that is lowest in it. Open shells are unrestricted, and so is a singlet saddle, pair's complex or molecule with a partly filled d shell, where ωB97X-D3(BJ) finds that lower. Those states were tested for stability only in that functional, from which the others start. The d⁰ molecules of Cr, Ru and Os were tested too, unless a doubt says otherwise, but are taken as open shells only where all four functionals prefer that by 8 kJ/mol or more, since exact exchange favours it. Other singlet molecules are restricted and untested. r²SCAN has no exact exchange, and usually puts barriers too low. Spin–orbit coupling is left out, but for the levels of free O, OH and halogen atoms, which are from separate first-order PBE0 runs in our DFT code.", "CCSD(T)": "On restricted Hartree–Fock orbitals with a frozen core, in def2-TZVPP, plus MP2's change on going to def2-QZVPP. It isn't extrapolated to a complete basis. Transition metals' outer s and p shells, and the d shells of Ga to Br and In to I, are correlated in these valence bases with no counterpoise correction, which overbinds their saddles and complexes (by up to 26 kJ/mol, or 39%, in a few tests in MP2).", "thermal_terms": "Ideal gases at 1 bar, of rigid rotors with unscaled harmonic vibrations, each in one conformer. The entropy of modes under about 100 cm⁻¹ is damped by Grimme's formula. All the methods share these terms.", "rates": "Transition-state theory from the free reactants over each saddle, with Eckart's tunnelling. That is in series with their meeting, as hard spheres 5 Å across, and with the products' parting, by detailed balance with such a meeting (or for a single product, with its falling apart at kT/h). They're forward rates, in the limit of high pressure, with any complex in a steady state. An error of 10 kJ/mol changes one eightfold at 300 °C. The shared entropies' error can be tenfold too, and isn't in the spread."}, "known_errors": ["Against measurements on small molecules, ωB97M-V missed three of our five marks. Its reaction enthalpies are off by 7 kJ/mol on average (8%) in 27 cases with no transition metal, which passed, and by 20 (24%) in 14 with one, which missed. Its 16 rates of abstraction are off threefold on average, which passed. Its 12 other rates are off twentyfold, and their changes between like cases by 106%, which missed. The worst are its only two of transition metals: Ti(NMe2)4 with NH3 is ten million times too slow, for no known reason, and Fe(CO)4 with H2, which changes spin, 20,000 times too fast. Its 20 activation energies are off by 7 kJ/mol (42%), which missed. In that order CCSD(T), which lacks that Ti case, is off by 6%, 16%, elevenfold, eightfold and 21%. Four more cases have no calculated rate. Nearly all the rates are of silanes and germanes, and none is of Mo, W, Ru, Rh or Ir, nor of an exchange between centres, a silylation, an addition to an oxo or a transfer of O.", "In 47 random cases with a rate, most of them small, a separate search from other random starts gave one over ten times higher in 1 (2%), by 300,000 times, and over ten times lower in 2.", "DFT refines only the potential's lowest saddle for a stage, unless that fails. "], "molecules": {"PtCl2(CO)2": {"spin": "singlet", "reacting_bonds": ["Pt–Cl 2.28 Å, order 0.81"], "charges_e": ["Pt +0.33"], "dipole_D": 5.68, "symmetry_number": 2}, "SiH3N(CH3)2": {"spin": "singlet", "reacting_bonds": ["Si–N 1.72 Å, order 1.11"], "charges_e": ["Si +0.34"], "dipole_D": 1.06, "symmetry_number": 1}, "Pt(N(CH3)2)Cl(CO)2": {"spin": "singlet", "reacting_bonds": ["Pt–N 2.02 Å, order 0.70"], "charges_e": ["Pt +0.35"], "dipole_D": 3.55, "symmetry_number": 1}, "SiH3Cl": {"spin": "singlet", "reacting_bonds": ["Si–Cl 2.05 Å, order 1.13"], "charges_e": ["Si +0.34"], "dipole_D": 1.34, "symmetry_number": 3}}, "reaction_enthalpy_at_298_K_kJ_mol": {"ωB97M-V": 41.7, "PW6B95-D3(BJ)": 42.1, "PBE0-D3(BJ)": 41.2, "r²SCAN-D4": 36.8, "CCSD(T)": 33.6, "range": "8.5 kJ/mol, 22% of their mean size", "signs": "agree"}, "of_which_zero_point_kJ_mol": -1.5, "reaction_entropy_at_298_K_J_mol_K": -17.5, "ωB97M-V_reaction_free_energy_at_1_bar_kJ_mol": {"100 °C": 48.5, "200 °C": 50.6, "300 °C": 52.7, "400 °C": 54.9}, "paths": [{"whole_spin": "singlet", "tries": 328, "path": "The lowest found. A lower one may exist.", "stages": [{"saddle_between": "the reactants' complex and the products' complex, by descents on the potential, whose saddle is like this one", "imaginary_mode_cm-1": "224i", "enthalpy_over_the_free_reactants_at_298_K_kJ_mol": {"ωB97M-V": 43.2, "PW6B95-D3(BJ)": 44.9, "PBE0-D3(BJ)": 43.5, "r²SCAN-D4": 44.0, "range": "1.7 kJ/mol, 4% of their mean size", "signs": "agree"}, "of_which_zero_point_kJ_mol": 10.0, "entropy_at_298_K_J_mol_K": -210.1, "parting": ["Pt–Cl 2.83 Å, order 0.21", "Si–N 1.96 Å, order 0.68"], "forming": ["Pt–N 2.09 Å, order 0.50", "Si–Cl 2.30 Å, order 0.74"], "charge_on_the_first_reactants_atoms_e": 0.09, "structure_Å": "Pt 0.00 0.00 0.00; C -0.06 1.80 0.65; O -0.14 2.84 1.07; C 0.91 0.50 -1.61; O 1.41 0.93 -2.52; Cl 2.29 -1.46 0.79; Cl -1.31 -0.37 1.87; C -0.96 -2.06 -1.85; H -0.51 -1.50 -2.68; H -1.96 -1.65 -1.63; H -1.06 -3.11 -2.17; N -0.11 -1.99 -0.64; C -0.66 -2.93 0.36; H -0.57 -3.95 -0.06; H -0.08 -2.86 1.29; H -1.71 -2.71 0.57; Si 1.68 -2.67 -1.07; H 2.07 -1.69 -2.12; H 0.94 -3.76 -1.81; H 2.85 -3.51 -0.70"}], "lowest_complexes_found": [{"what": "the reactants' complex", "enthalpy_over_the_free_reactants_at_298_K_kJ_mol": {"ωB97M-V": -29.5, "PBE0-D3(BJ)": -28.3, "r²SCAN-D4": -27.4, "range": "2.1 kJ/mol, 7% of their mean size", "signs": "agree"}, "entropy_at_298_K_J_mol_K": -164.2, "parting": ["Pt–Cl 2.29 Å, order 0.80", "Si–N 1.72 Å, order 1.06"], "forming": ["Pt–N 3.04 Å, order 0.00", "Si–Cl 4.43 Å, order 0.00"], "charge_on_the_first_reactants_atoms_e": 0.04}]}], "rates": {"°C": [100, 200, 300, 400], "log10_rate_constant_cm3_per_molecule_and_s": {"ωB97M-V": [-23.4, -22.0, -21.1, -20.3], "PW6B95-D3(BJ)": [-23.7, -22.2, -21.2, -20.5], "PBE0-D3(BJ)": [-23.5, -22.1, -21.1, -20.4], "r²SCAN-D4": [-23.6, -22.1, -21.1, -20.4], "range": [0.3, 0.2, 0.1, 0.2]}, "ωB97M-V_log10_chance_per_collision": [-13.9, -12.5, -11.6, -10.9], "ωB97M-V_limited_at_300_°C_by": "a saddle", "ωB97M-V_tunnelling_factor_at_the_highest_saddle": [1.0, 1.0, 1.0, 1.0]}, "notes_on_the_results": {"doubts": ["A complex didn't converge in PW6B95-D3(BJ)."]}, "run_times": ["search over shapes, conformers and spins, with the learned potential OrbMol-v2, 4 runs (5 to 15 atoms): 12 to 67 s each on 4 vCPUs (AMD EPYC, Intel Xeon).", "ωB97X-D3(BJ) relaxations and vibrations, and single points in four functionals, in PySCF (7 atoms): 2,332 s on 16 vCPUs (AMD EPYC).", "ωB97X-D3(BJ) relaxations and vibrations, and single points in four functionals, in PySCF, 2 runs (5 to 13 atoms): 37 to 245 s each on 4 vCPUs (AMD EPYC).", "ωB97X-D3(BJ) relaxations and vibrations, and single points in four functionals, in PySCF (15 atoms): 3,401 s on 8 vCPUs (AMD EPYC).", "search for a reaction's path, with the learned potential OrbMol-v2, 3 runs (20 atoms): 1,122 to 1,397 s each on 16 vCPUs (AMD EPYC).", "ωB97X-D3(BJ) saddle search and vibrations, and single points in four functionals, in PySCF (20 atoms): 1,639 s on 16 vCPUs (AMD EPYC).", "ωB97X-D3(BJ) relaxation of a complex, its vibrations, and single points in four functionals, in PySCF (20 atoms): 6,474 s on 16 vCPUs (AMD EPYC).", "CCSD(T) in a triple-zeta basis, and MP2 in that and a quadruple-zeta one, in PySCF (7 atoms): 822 s on 16 vCPUs (AMD EPYC).", "CCSD(T) in a triple-zeta basis, and MP2 in that and a quadruple-zeta one, in PySCF (13 atoms): 349 s on 8 vCPUs (AMD EPYC).", "CCSD(T) in a triple-zeta basis, and MP2 in that and a quadruple-zeta one, in PySCF (15 atoms): 3,531 s on 32 vCPUs (AMD EPYC).", "CCSD(T) in a triple-zeta basis, and MP2 in that and a quadruple-zeta one, in PySCF (5 atoms): 24 s on 4 vCPUs (AMD EPYC)."]}